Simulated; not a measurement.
{"subject": "Segregation of Cl to the Σ13 (510)[001] symmetric tilt boundary of Cu (fcc)", "series": ["Guests at the Σ13 (510)[001] symmetric tilt boundary of Cu (fcc), in which the guest changes", "Cl at the grain boundaries of Cu (fcc), in which the boundary changes", "Cl at the Σ13 (510)[001] symmetric tilt boundary of fcc metals, in which the host changes"], "method": "Plane-wave PAW r²SCAN, at a cutoff of 450 eV, with no spin–orbit coupling, zero-point energy or entropy. The periodic cell has 204 sites and one guest for every 0.98 nm² of the boundary, 9.1 Å from its images. Its size is fixed, and its second boundary, whose atoms are held, is 12.1 Å away. The learned potential PET-MAD proposed forms at the boundary from 72 starts. r²SCAN relaxed 7 of those forms, mostly the likeliest to be lowest. The perfect crystal, in a cell of 108 sites, was searched likewise. The starts had the guest both on sites and in holes, and an atom that it replaces goes to the perfect crystal. A guest beside a vacancy wasn't tried, and a large one may lie lower there. Relaxations ran to 0.015 eV/Å, looser than the program's default, on 4 k-points with a Gaussian smearing of 0.25 eV. Each energy is a single point on 25 k-points, at a smearing of 0.15 eV, with a search for lower electronic states, extrapolated to no smearing. In those the program solves a few k-points and interpolates to the rest, which isn't its default, and the search's trials take a coarser mesh. The other cells' meshes are about as dense. The other methods are such single points on r²SCAN's lowest structures, scaled to their own volume of Cu: PBEsol (390 eV, lengths × 0.9964) and RPBE (390 eV, lengths × 1.0269). Neighbours are an element's atoms up to 1.25 times as far as its nearest. A segregation energy is a form's energy less that of the guest's lowest form in the perfect crystal, so a negative one means that the boundary binds it. Whether the guest would dissolve or precipitate isn't tested.", "known_errors": "In our tests on 14 cases in metals, twice the area moved the lowest segregation energy by 0.04 eV on average (6% of the mean size, and at most 0.20 eV), and the change in the work of separation by 0.05 eV on average (5% of the mean size, and at most 0.39 eV). Harder searches on other potentials found a form over 0.05 eV lower, in the bulk or at the boundary, in none of 40 random cases, and on the faces in 1 of 40.", "lab_check": "This sort missed its lab check, of segregation energies in metals. Differences between guests' enthalpies in one metal were off by 0.43 eV, or 139% of their measured size. The median of three of our higher-energy boundaries stood for a polycrystal. Ours is the lowest site's energy at 0 K, while a measurement is made hot, and averages over many sites.", "clean_boundary": {"method": "r²SCAN", "crystal": "fcc", "sigma": 13, "disorientation_deg": 22.62, "energy_J_m2": 0.942, "excess_volume_A": 0.22, "work_of_separation_J_m2": 2.78, "roomiest_hole_radius_A": 2.04, "roomiest_hole_radius_in_the_bulk_A": 1.79, "repeat_in_coincidence_cells": 1, "found_by": "A search of 1,031 trials on interatomic potentials, ranked by the learned PET-MAD, varied the grains' slide, the boundary's number of atoms and its repeat, at the crystal's composition. r²SCAN relaxed the lowest candidates, and this is the lowest of those that ended soundly, or the simplest that ties with it. Another form lies within 3% of its energy."}, "in_the_perfect_crystal": [{"form": "in place of Cu", "r²SCAN": {"site_without_the_guest": {"neighbours": "12 Cu at a mean 2.53 Å", "Voronoi_volume_A3": 11.4}, "guest_to_neighbours_A": {"Cu": [2.61, 2.61, 2.61, 2.61, 2.61, 2.61, 2.61, 2.61, 2.61, 2.61, 2.61, 2.62]}, "guest_Voronoi_volume_A3": 12.6, "largest_move_of_the_host_A": 0.09, "guest_Bader_charge_e": -0.61}}], "at_the_boundary": [{"form": "in place of Cu, 0.8 Å from the plane", "such_places_per_nm2": 6.14, "r²SCAN": {"site_without_the_guest": {"neighbours": "10 Cu at a mean 2.48 Å", "Voronoi_volume_A3": 11.9}, "guest_off_that_site_A": 0.8, "guest_to_neighbours_A": {"Cu": [2.25, 2.27, 2.33, 2.43]}, "guest_Voronoi_volume_A3": 14.6, "largest_move_of_the_host_A": 0.54, "guest_Bader_charge_e": -0.61, "segregation_energy_eV": -1.4}}, {"form": "in place of Cu, on the plane (the roomiest site)", "such_places_per_nm2": 3.07, "r²SCAN": {"site_without_the_guest": {"neighbours": "14 Cu at a mean 2.79 Å", "Voronoi_volume_A3": 14.6}, "guest_off_that_site_A": 0.51, "guest_to_neighbours_A": {"Cu": [2.38, 2.38, 2.41, 2.79, 2.8]}, "guest_Voronoi_volume_A3": 15.9, "largest_move_of_the_host_A": 0.2, "guest_Bader_charge_e": -0.57, "segregation_energy_eV": -1.25}}, {"form": "near a site of Cu, whose atom it has pushed into a hole, 0.9 Å from the plane", "such_places_per_nm2": 6.14, "r²SCAN": {"site_without_the_guest": {"neighbours": "10 Cu at a mean 2.48 Å", "Voronoi_volume_A3": 11.9}, "guest_off_that_site_A": 1.02, "guest_to_neighbours_A": {"Cu": [2.27, 2.28, 2.32, 2.36, 2.69, 2.82]}, "guest_Voronoi_volume_A3": 14.2, "largest_move_of_the_host_but_for_the_pushed_atom_A": 0.7, "guest_Bader_charge_e": -0.6, "segregation_energy_eV": -1.22}}, {"form": "near a site of Cu, whose atom it has pushed into a hole, on the plane", "such_places_per_nm2": 3.07, "r²SCAN": {"site_without_the_guest": {"neighbours": "14 Cu at a mean 2.79 Å", "Voronoi_volume_A3": 14.6}, "guest_off_that_site_A": 0.75, "guest_to_neighbours_A": {"Cu": [2.33, 2.33, 2.37, 2.52, 2.54]}, "guest_Voronoi_volume_A3": 14.5, "largest_move_of_the_host_but_for_the_pushed_atom_A": 0.36, "guest_Bader_charge_e": -0.6, "segregation_energy_eV": -1.18}}, {"form": "in place of Cu, 1.5 Å from the plane", "such_places_per_nm2": 6.14, "r²SCAN": {"site_without_the_guest": {"neighbours": "12 Cu at a mean 2.55 Å", "Voronoi_volume_A3": 11.6}, "guest_off_that_site_A": 1.31, "guest_to_neighbours_A": {"Cu": [2.34, 2.37, 2.44, 2.55, 2.64]}, "guest_Voronoi_volume_A3": 16.1, "largest_move_of_the_host_A": 1.85, "guest_Bader_charge_e": -0.6, "segregation_energy_eV": -1.09}}, {"form": "in place of Cu, 1.6 Å from the plane", "such_places_per_nm2": 6.14, "r²SCAN": {"site_without_the_guest": {"neighbours": "12 Cu at a mean 2.59 Å", "Voronoi_volume_A3": 12.0}, "guest_off_that_site_A": 0.7, "guest_to_neighbours_A": {"Cu": [2.26, 2.29, 2.45, 2.47]}, "guest_Voronoi_volume_A3": 14.4, "largest_move_of_the_host_A": 0.52, "guest_Bader_charge_e": -0.61, "segregation_energy_eV": -1.07}}, {"form": "in place of Cu, on the plane (the tightest site)", "such_places_per_nm2": 3.07, "r²SCAN": {"site_without_the_guest": {"neighbours": "10 Cu at a mean 2.41 Å", "Voronoi_volume_A3": 10.6}, "guest_off_that_site_A": 0.34, "guest_to_neighbours_A": {"Cu": [2.29, 2.3, 2.39, 2.4, 2.42, 2.44, 2.65, 2.69, 2.85]}, "guest_Voronoi_volume_A3": 12.0, "largest_move_of_the_host_A": 0.23, "guest_Bader_charge_e": -0.63, "segregation_energy_eV": -0.38}}], "lowest_form": {"segregation_energy_eV": {"r²SCAN": -1.4, "PBEsol": -1.22, "RPBE": -1.19}, "agreement": "The methods agree on the sign. In r²SCAN, PBEsol and RPBE the boundary binds the guest. They span 0.21 eV, or 15% of the largest."}, "cohesion": {"method": "The cell is parted at the weakest cut that was found for the clean boundary (others may be as weak) by 13 Å of vacuum, with a dipole correction, and relaxed. The change in the work of separation is the guest's energy on the faces less that in its lowest form at the boundary (Rice and Wang's measure), so a positive one strengthens it and a negative one embrittles it. This is ideal brittle parting, with no plasticity, and it matters only as far as the guest gathers there. r²SCAN relaxed 3 of the potential's forms on the faces.", "lab_check": "This sort passed its lab check, of the sign of a guest's effect on cohesion in metals. Most of those measurements are loose, and the size of the change is unchecked.", "with_the_guest_in_its_lowest_form_on_or_just_under_either_face": {"form": "added, 1.6 Å beyond the outermost plane of a face", "r²SCAN": {"guest_to_neighbours_A": {"Cu": [2.34, 2.34, 2.4]}, "largest_move_of_the_host_A": 0.15, "guest_Bader_charge_e": -0.58, "change_in_work_function_eV": 0.23, "segregation_energy_eV": -4.22}, "change_in_work_of_separation_eV_per_guest": {"r²SCAN": -2.83, "PBEsol": -2.76, "RPBE": -2.59}, "at_this_coverage": {"r²SCAN": {"J_m2": -0.46, "percent_of_the_clean_work": -16.7}}, "agreement": "The methods agree on the sign. In r²SCAN, PBEsol and RPBE it lowers the work of separation of the boundary. They span 0.24 eV, or 8% of the largest."}, "with_the_guest_left_where_that_cut_finds_it": {"form": "1.7 Å beyond the outermost plane of a face, with one Cu site left empty 3.0 Å away", "r²SCAN": {"site_without_the_guest": {"neighbours": "6 Cu at a mean 2.46 Å"}, "guest_off_that_site_A": 2.96, "guest_to_neighbours_A": {"Cu": [2.22, 2.25]}, "largest_move_of_the_host_A": 0.15, "guest_Bader_charge_e": -0.57, "change_in_work_function_eV": 0.46, "segregation_energy_eV": -4.12}, "change_in_work_of_separation_eV_per_guest": {"r²SCAN": -2.73, "PBEsol": -2.64, "RPBE": -2.59}, "at_this_coverage": {"r²SCAN": {"J_m2": -0.45, "percent_of_the_clean_work": -16.1}}, "agreement": "The methods agree on the sign. In r²SCAN, PBEsol and RPBE it lowers the work of this parting, which isn't the easiest. They span 0.14 eV, or 5% of the largest."}}, "structure": {"about": "The lowest form at the boundary, relaxed in r²SCAN, in Å, from the guest outwards. The boundary is normal to z.", "cell": [[10.727, 0.0, 0.0], [0.0, 9.116, 0.0], [0.0, 0.0, 24.288]], "atoms": "Cl 0.00 0.00 0.00; Cu 0.52 0.64 2.10; Cu 0.51 -1.55 -1.58; Cu -1.53 -1.16 1.32; Cu -1.36 0.32 -1.99; Cu 0.46 2.70 0.82; Cu 2.44 -1.11 1.18; Cu -1.37 2.49 -0.72; Cu 2.23 0.29 -1.96; Cu 0.47 -2.91 0.90; Cu 0.46 2.14 -2.33; Cu -3.16 0.59 -0.31; Cu 2.26 2.45 -0.70; Cu 0.46 -1.52 3.15; Cu -1.34 -3.10 -1.07; Cu -1.34 2.39 2.38; Cu 0.45 -0.04 -3.66; Cu -3.14 -1.50 -1.42; Cu -3.21 0.59 2.03; Cu -1.36 0.22 3.61; Cu 2.25 -3.10 -1.04; Cu -1.35 -1.80 -3.28; Cu 3.97 0.59 -0.30; Cu 2.25 2.39 2.38; Cu -3.12 2.69 0.86; Cu 2.29 0.21 3.62; Cu -3.18 -2.89 0.85; Cu 2.26 -1.80 -3.29; Cu 0.45 4.31 -0.93; Cu -3.14 2.10 -2.32; Cu -1.34 -3.15 2.82; Cu 3.99 -1.49 -1.40; Cu 0.46 2.09 4.03; Cu -1.34 1.75 -4.01; Cu 4.09 0.59 2.02; Cu 0.45 -3.49 -3.00; Cu -3.16 -1.52 3.16; Cu -1.35 4.46 0.86; Cu 2.25 -3.13 2.79; Cu -3.14 -0.07 -3.61; Cu 2.23 1.74 -4.01; Cu 4.02 2.69 0.85; Cu -1.35 3.92 -2.68; Cu 0.46 4.25 2.64; Cu 2.26 4.44 0.86; Cu -4.91 -1.00 0.73; Cu 4.08 -2.89 0.86; Cu 4.03 2.09 -2.32; Cu 2.25 3.92 -2.67; Cu -4.94 0.22 -1.89; Cu 0.45 -0.08 5.31; Cu 4.07 -1.52 3.14; Cu -3.15 4.31 -0.93; Cu 4.03 -0.07 -3.62; Cu -1.34 -1.82 4.99; Cu -3.12 2.08 4.03; Cu -4.92 2.39 -0.67; Cu 0.45 -2.10 -5.09; Cu -3.13 -3.47 -2.97; Cu -1.35 -0.38 -5.39; Cu 0.45 3.53 -4.40; Cu 2.25 -1.83 4.99; Cu 2.24 -0.38 -5.40; Cu 0.46 -3.51 4.69; Cu -4.93 -3.08 -1.06; Cu 0.45 1.37 -5.73; Cu -3.13 4.27 2.65; Cu -4.91 2.40 2.40; Cu 4.04 4.30 -0.93; Cu -1.34 3.89 4.37; Cu 4.03 2.08 4.04; Cu 4.03 -3.48 -2.97; Cu -1.34 1.71 5.70; Cu -4.92 0.24 3.68; Cu -3.12 -0.08 5.34; Cu -4.93 -1.81 -3.28; Cu 2.25 3.89 4.37; Cu -1.35 -3.84 -4.77; Cu -3.14 -2.11 -5.09; Cu 2.24 1.71 5.70; Cu -3.14 3.52 -4.38; Cu 4.03 4.27 2.65; Cu -4.91 -3.14 2.79; Cu 2.24 -3.85 -4.77; Cu -4.92 1.72 -3.99; Cu -3.13 -3.50 4.69; Cu -3.14 1.36 -5.71; Cu -4.92 4.43 0.86; Cu 4.03 -0.09 5.35; Cu -4.92 3.91 -2.65; Cu 4.02 -2.11 -5.09; Cu 4.03 3.51 -4.38; Cu -1.35 3.12 -6.10; Cu 0.45 3.49 6.09; Cu 4.03 -3.50 4.69; Cu 4.02 1.36 -5.72; Cu 0.45 -2.12 6.78; Cu 2.24 3.12 -6.10; Cu -1.33 -0.39 7.09; Cu 0.44 -0.68 -7.19; Cu -4.91 -1.83 4.99; Cu -4.92 -0.38 -5.38; Cu -1.35 -2.41 -6.86; Cu 2.23 -0.39 7.09; Cu 0.45 1.34 7.42; Cu 2.23 -2.42 -6.86; Cu -4.91 3.89 4.37; Cu -1.34 -3.86 6.46; Cu -1.35 0.99 -7.50; Cu -3.12 3.50 6.09; Cu -4.91 1.72 5.72; Cu 0.45 -4.21 -6.49; Cu -3.13 -2.12 6.80; Cu -4.92 -3.84 -4.75; Cu 2.24 -3.86 6.47; Cu -3.13 -0.68 -7.19; Cu 2.23 0.99 -7.50; Cu 4.02 3.50 6.09; Cu -3.12 1.35 7.42; Cu 4.03 -2.13 6.80; Cu 4.03 -0.68 -7.20; Cu 0.44 2.72 -7.82; Cu -3.14 -4.21 -6.48; Cu -4.92 3.12 -6.09; Cu -1.34 3.10 7.80; Cu 4.02 1.35 7.43; Cu -4.91 -0.39 7.10; Cu 2.23 3.10 7.80; Cu 4.03 -4.21 -6.48; Cu -4.92 -2.42 -6.86; Cu -3.13 2.71 -7.82; Cu 0.44 -0.69 8.89; Cu 0.44 -2.71 -8.56; Cu -1.34 -2.43 8.56; Cu -4.91 -3.87 6.47; Cu -4.92 0.99 -7.49; Cu 2.23 -2.43 8.56; Cu 4.02 2.71 -7.82; Cu -1.35 -0.99 -9.06; Cu 0.44 -4.22 8.18; Cu -1.34 0.98 9.19; Cu 2.23 -0.99 -9.06; Cu -1.35 4.53 -8.15; Cu 0.44 0.60 -9.39; Cu -3.13 -0.69 8.89; Cu -3.13 -2.72 -8.56; Cu 2.23 0.98 9.20; Cu 2.23 4.53 -8.15; Cu -3.13 -4.22 8.19; Cu -4.92 3.10 7.80; Cu 4.02 -0.69 8.89; Cu 4.02 -2.72 -8.56; Cu -1.35 2.32 -9.53; Cu 0.44 2.71 9.51; Cu -3.13 0.60 -9.39; Cu 4.02 -4.22 8.19; Cu 2.23 2.32 -9.53; Cu -4.92 -2.43 8.56; Cu 4.02 0.60 -9.39; Cu -4.92 -0.99 -9.06; Cu -3.13 2.71 9.52; Cu -4.92 0.98 9.20; Cu -4.92 4.53 -8.15; Cu 0.44 -2.73 10.26; Cu 0.44 4.23 -9.78; Cu 4.02 2.71 9.52; Cu -1.35 -3.08 -10.14; Cu 2.23 -3.08 -10.14; Cu -1.35 -0.99 10.76; Cu -1.34 4.52 9.85; Cu -4.92 2.32 -9.53; Cu 2.23 -0.99 10.76; Cu -3.13 -2.72 10.26; Cu 2.23 4.52 9.85; Cu -3.13 4.23 -9.78; Cu 0.44 0.60 11.09; Cu 4.02 -2.72 10.26; Cu -1.35 0.33 -11.30; Cu 4.02 4.23 -9.78; Cu 0.44 -1.51 -11.30; Cu 0.44 2.16 -11.30; Cu 2.23 0.33 -11.30; Cu -1.35 2.32 11.22; Cu -3.13 0.60 11.09; Cu 2.23 2.32 11.22; Cu -4.92 -3.08 -10.14; Cu 4.02 0.60 11.09; Cu -3.13 -1.51 -11.30; Cu -4.92 -0.99 10.76; Cu -4.92 4.52 9.85; Cu -3.13 2.16 -11.30; Cu -1.35 3.92 -11.30; Cu 4.02 -1.51 -11.30; Cu 2.23 3.92 -11.30; Cu 4.02 2.16 -11.30; Cu 0.44 4.23 11.47; Cu -1.35 -3.08 11.84; Cu -4.92 0.33 -11.30; Cu 2.23 -3.08 11.84; Cu -4.92 2.32 11.22; Cu -3.13 4.23 11.47; Cu 4.02 4.23 11.47; Cu -4.92 3.92 -11.30; Cu -4.92 -3.08 11.84"}, "run_times": ["relaxations with the learned potential PET-MAD, which propose the guest's sites, 3 runs (108 to 204 atoms): 149 to 899 s each on 16 vCPUs (AMD EPYC).", "r²SCAN relaxation, 4 runs (108 to 109 atoms): 95 to 320 s each on 8 vCPUs (AMD EPYC).", "r²SCAN single point, with a search for lower electronic states, in the DFT code (108 atoms): 354 s on 16 vCPUs (AMD EPYC).", "r²SCAN single point, with a search for lower electronic states, in the DFT code, 3 runs (108 to 204 atoms): 31 to 78 s each on one H200.", "PBEsol stresses of the perfect crystal, for its lattice, in the DFT code (1 atoms): 4 s on 16 vCPUs (AMD EPYC).", "PBEsol single point, with a search for lower electronic states, in the DFT code, 2 runs (108 atoms): 428 to 451 s each on 8 vCPUs (AMD EPYC).", "RPBE stresses of the perfect crystal, for its lattice, in the DFT code (1 atoms): 5 s on 16 vCPUs (AMD EPYC).", "RPBE single point, with a search for lower electronic states, in the DFT code, 2 runs (108 atoms): 426 to 662 s each on 8 vCPUs (AMD EPYC).", "r²SCAN relaxation, 13 runs (204 to 205 atoms): 237 to 1,310 s each on 16 vCPUs (AMD EPYC, Intel Xeon).", "r²SCAN single point, with a search for lower electronic states, in the DFT code, 7 runs (204 to 205 atoms): 660 to 1,539 s each on 32 vCPUs (AMD EPYC, Intel Xeon).", "PBEsol single point, with a search for lower electronic states, in the DFT code, 4 runs (204 to 205 atoms): 32 to 53 s each on one H100.", "PBEsol single point, with a search for lower electronic states, in the DFT code (204 atoms): 2,181 s on 16 vCPUs (Intel Xeon).", "RPBE single point, with a search for lower electronic states, in the DFT code, 4 runs (204 to 205 atoms): 34 to 60 s each on one H100.", "RPBE single point, with a search for lower electronic states, in the DFT code (204 atoms): 958 s on 16 vCPUs (Intel Xeon).", "r²SCAN relaxation, 4 runs (204 to 205 atoms): 15 to 20 s each on one H100.", "r²SCAN single point, with a search for lower electronic states, in the DFT code, 2 runs (204 to 205 atoms): 71 to 79 s each on one H100."]}